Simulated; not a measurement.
{"formula": "TiMnC", "space_group": "P-62m", "property": "orbital make-up of the electronic states", "method": {"name": "r²SCAN, with Löwdin's projections of the states", "program": "our DFT code", "known_error": "In our tests on 61 crystals, our DFT code and VASP agreed within 0.05 eV on a centre and 1 point on a share nine times in ten, but another choice of orbitals often changes a share by 10 to 60% of itself, and typically moves a centre by 0.1 eV, or by 0.3 for an early metal's d and 0.7 for a metal's p."}, "notes": ["Our DFT code projects the states on free atoms' orbitals, made orthogonal by Löwdin's method, and our own script averages over energy, so counts and shares are approximate.", "A shell's centre is the mean energy of the middle 80% of its filled states, over all its element's atoms, and its marks are the means around their 10% and 90% points. Its count includes its share of the bonds, so a formally empty shell has one too.", "Energies are from the Fermi level, and states are counted down to −12 eV, or −17 for Ti 3d and C 2p. A shell may have gaps between its marks, so its centre is a mean and needn't be a level. Weight in a distant band can pull a mark far out, and the centre too.", "Densities of states are of both spins, and are converged to about 5%, except beside narrow peaks and in dips. Those at the Fermi level are averaged over about 0.1 eV, so beside a steep edge they take in its tail.", "The rest of the states lies in shells that aren't named, such as most elements' outer s, or in no orbital, as between the atoms. Most metals' empty p shells aren't projected on, so their neighbours' counts and shares take in part of that weight."], "caution": "The crystal's structure or ground state is in some doubt; see the notes after the results.", "structure": {"cell": {"a": 5.829, "c": 2.926}, "sites": [["Ti", "3f", 0.4077, 0, 0], ["Mn", "3g", 0.7526, 0, 0.5], ["C", "1a", 0, 0, 0], ["C", "2d", "1/3", "2/3", 0.5]], "relaxed_in": "r²SCAN", "starting_structure": "a guess, made by putting other elements into a known structure and scaling its cell"}, "values": {"filled_shells": {"Ti 3d": {"electrons_per_atom": 2.9, "centre_eV": -2.65, "lower_mark_eV": -7.0, "upper_mark_eV": -0.7}, "Mn 3d": {"electrons_per_atom": 5.9, "centre_eV": -1.85, "lower_mark_eV": -4.8, "upper_mark_eV": -0.4}, "C 2p": {"electrons_per_atom": 3.4, "centre_eV": -4.28, "lower_mark_eV": -6.2, "upper_mark_eV": -1.8}}, "states_at_the_fermi_level_per_eV_per_atom": 0.27, "mean_states_per_eV_per_atom_in_ranges_from_the_fermi_level": {"−1.5 to 0 eV": 0.8, "−0.3 to 0 eV": 0.43, "0 to 0.3 eV": 0.27, "0 to 1.5 eV": 0.39}, "shares_at_the_fermi_level_percent": {"Mn 3d": 65, "Ti 3d": 20, "C 2p": 12, "the rest": 3}, "states_at_the_fermi_level_per_eV_per_atom_of_its_element": {"Ti 3d": 0.16, "Mn 3d": 0.52, "C 2p": 0.096}}, "ground_state": {"method": "r²SCAN", "program": "our DFT code", "energy_above_hull_meV_per_atom": 229, "magnetic_order": "none"}, "notes_on_the_results": {"notes": ["Within 1.5 eV of the Fermi level the density of states, per eV and atom and averaged over about 0.1 eV, is highest (1.51) at −0.70 eV. It stays above half of that from −0.83 to −0.28 eV. Within 1.5 eV of the Fermi level it is lowest (0.080) at +0.50 eV.", "The remaining notes are on the crystal's structure and ground state.", "The crystal's relaxation moved far from the starting structure."]}, "run_times": {"this_property": ["Our DFT code, r²SCAN single point with density of states (9 atoms, 588 k-points, 3,718-point k-mesh for the density of states): 57 s on 4 vCPUs (AMD EPYC)."]}}